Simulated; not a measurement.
{"series": "Local modes of C_O–H_i in α-Al₂O₃, by charge", "what_changes": "the charge", "about": "These values are gathered from the members' own records, and the series may have further members that aren't given here. A pair of members is compared in the methods that have both. The methods disagree on it if two put it in opposite orders, each by more than any stated margin, and it's otherwise too close to tell if one is within that margin. Signs are counted likewise. A percentage is null where the mean size is within the margin. Agreement between methods doesn't show that they're right.", "quantities": [{"quantity": "the harmonic wavenumber of the highest local vibrational mode of the defect's light atoms and their neighbours, in cm⁻¹", "methods_and_checks": ["Plane-wave PAW DFT in VASP, by finite displacements, in cells of 64 to 224 sites. Each method relaxes the defect itself, on one fixed lattice. A mode counts as local only outside the host's phonon bands, so a defect with none may still vibrate faster than one whose mode lies in a gap between them. Another method's value is for the mode that is highest in r²SCAN, though it may not be that method's own highest. It's r²SCAN's value times their ratio, which may be from a smaller cell or fewer k-points. A small v is a vacancy. For modes of H, r²SCAN passed a check against 43 measured lines, mostly stretches, in Si, Ge, III–V and II–VI compounds and oxides. Taking the anharmonic fundamental where one is given, it was 3.3% off on average and 12% at worst, and its changes between defects in one host were 15% off, with the right sign in all 61 that were over 3%. Ten of those stretches have only a harmonic value, which was 5% too high on average. With the same anharmonic shifts, HSE06 was about 4% off (mostly too high), PBEsol 6% (mostly too low) and RPBE 3%."], "members": [{"member": "-1", "note": "In r²SCAN it lies 266% above the host's phonon bands. The light atom with the largest share is H (93%), which is nearest to C at 1.08 Å and Al at 1.89 Å.", "r²SCAN": 3206.0, "HSE06": 3211.0, "PBEsol": 3084.0, "RPBE": 3136.0}, {"member": "0", "note": "In r²SCAN it lies 259% above the host's phonon bands. The light atom with the largest share is H (93%), which is nearest to C at 1.08 Å and Al at 1.85 Å.", "r²SCAN": 3152.0, "HSE06": 3158.0, "PBEsol": 3018.0, "RPBE": 3088.0}, {"member": "+1", "note": "In r²SCAN it lies 265% above the host's phonon bands. The light atom with the largest share is H (93%), which is nearest to C at 1.08 Å and Al at 1.89 Å.", "r²SCAN": 3204.0, "HSE06": 3218.0, "PBEsol": 3036.0, "RPBE": 3110.0}, {"member": "+3", "note": "In r²SCAN it lies 278% above the host's phonon bands. The light atom with the largest share is H (93%), which is nearest to C at 1.06 Å and Al at 1.81 Å.", "r²SCAN": 3317.0, "HSE06": 3345.0, "PBEsol": 3128.0, "RPBE": 3223.0}], "agreement": {"margin": 10.0, "all methods": {"on_each_member's_sign": {"agree": 4, "disagree": 0}, "on_each_pair's_order": {"agree": 5, "disagree": 0, "too_close_to_tell": 1}}, "HSE06 against r²SCAN": {"on_each_member's_sign": {"agree": 4, "disagree": 0}, "on_each_pair's_order": {"agree": 5, "disagree": 0, "too_close_to_tell": 1}, "mean_difference": 13.2, "mean_absolute_difference_as_percent_of_the_mean_size": 0.4, "mean_absolute_difference_in_changes_between_members_as_percent_of_their_mean_size": 15.5}, "PBEsol against r²SCAN": {"on_each_member's_sign": {"agree": 4, "disagree": 0}, "on_each_pair's_order": {"agree": 5, "disagree": 0, "too_close_to_tell": 1}, "mean_difference": -153.0, "mean_absolute_difference_as_percent_of_the_mean_size": 4.8, "mean_absolute_difference_in_changes_between_members_as_percent_of_their_mean_size": 47.3}, "RPBE against r²SCAN": {"on_each_member's_sign": {"agree": 4, "disagree": 0}, "on_each_pair's_order": {"agree": 5, "disagree": 0, "too_close_to_tell": 1}, "mean_difference": -80.5, "mean_absolute_difference_as_percent_of_the_mean_size": 2.5, "mean_absolute_difference_in_changes_between_members_as_percent_of_their_mean_size": 22.9}}}]}